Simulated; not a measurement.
{"material": "I-42m Cu₂ZnGeSe₄(103) on I-42d AgAlS₂(103)", "family": "junctions of semiconductors and insulators", "design": {"substrate": "AgAlS2", "film": "Cu2ZnGeSe4", "fit": 1}, "method": "One abrupt interface between two stoichiometric slabs in vacuum, at 0 K, with the film strained to the substrate. Indices are on the axes of each space group's standard setting. Each crystal was relaxed beforehand in r²SCAN+rVV10 in VASP. The learned potential PET-MAD ranked its faces and endings, and with D3 chose the arrangement, and but for magnetic metals and some other magnets set the film's thinning and inner displacements and each slab's far face, which DFT holds as they are. r²SCAN+rVV10 in our DFT code (PAW, 480 eV, dipole correction) relaxed up to 6 Å on each side of the interface, and the same atoms of each slab alone, for up to three pairs of endings. The values are those of the pair with the highest work of separation less the cost of its two cuts, which is the potential's less what the bare slabs gain in DFT. Band edges are those of the unstrained bulk crystals in HSE06, plus any spin–orbit shift from r²SCAN in VASP, lined up by the atoms' potentials in each slab's middle, and followed to the interface along any field there.", "check_against_measurements": {"summary": "The valence offsets were compared with published measurements on 103 pairs, whatever face was measured, and the conduction offsets on 40, many of them derived from measured gaps. They were 0.91 and 0.93 eV off (root mean square). Half of the valence offsets were within 0.38 eV, but 19 missed by over 1 eV, and the worst by 3.9 eV. Sorted afterwards, those with a face that is said to be made neutral by a partly filled plane, or with a warning of a field, did no better than predicting no change, and those with a gap of over 6 eV were about 1.2 eV off. The work and the dipole are unchecked. About a fifth of the library was added after this comparison: most of its magnets, ordered alloys and semimetals, every crystal of over 24 atoms, and those with Pr, Nd or a noble gas.", "properties": {"valence offset": {"bar": "missed, with a mean error in a change of 0.92 eV, against a bar of 0.35 and 1.76 for predicting no change", "least_change_taken_as_resolved": "0.95 eV"}, "conduction offset": {"bar": "missed, with a mean error in a change of 0.70 eV, against a bar of 0.35 and 1.42 for predicting no change", "least_change_taken_as_resolved": "0.95 eV"}}}, "known_limit": "Our DFT code often warns that a k-mesh, which is shifted off Γ, lacks the crystal's symmetry. For 107 bulk crystals with that warning, the HSE06 gaps were within 0.1 eV of VASP's. Its effect on the slabs is untested.", "warnings": ["Nothing tests how far the two crystals would react in time, or whether this interface could be grown. Other faces, endings or oxygen contents can give very different values."], "substrate": {"formula": "AgAlS2", "space_group": "I-42d", "lattice_lengths_A": [5.707, 5.707, 10.278], "face": "(103)", "cells_in_the_ending": 1, "outer_planes_before_relaxing": "S, Al at 0.5 Å, S at 0.9 Å, Al at 1.2 Å", "on_the_relaxed_bare_face": "each element's outermost atom lies at a depth of 0.0 Å for S, 1.2 Å for Al and 2.1 Å for Ag", "hse06_gap_eV": 3.19, "r2scan_rvv10_gap_without_spin_orbit_coupling_eV": 2.51, "spin_orbit_coupling_included": true, "bare_ionisation_energy_eV": 7.6, "bare_electron_affinity_eV": 4.4}, "film": {"formula": "Cu2ZnGeSe4", "space_group": "I-42m", "lattice_lengths_A": [5.562, 5.562, 11.136], "face": "(103)", "cells_in_the_ending": 1, "outer_planes_before_relaxing": "Cu, Se at 0.4 Å, Zn at 0.8 Å, Se at 1.2 Å", "on_the_relaxed_bare_face": "each element's outermost atom lies at a depth of 0.0 Å for Se, 0.6 Å for Cu, 1.0 Å for Zn and 2.0 Å for Ge", "note": "The lattice lengths are the unstrained crystal's, and the bare levels the strained film's.", "hse06_gap_eV": 0.8, "r2scan_rvv10_gap_without_spin_orbit_coupling_eV": 0.11, "spin_orbit_coupling_included": true, "bare_ionisation_energy_eV": 5.38, "bare_electron_affinity_eV": 4.59}, "fit": "1 cell of Cu₂ZnGeSe₄(103) on 1 of AgAlS₂(103), with [010] along [010], in 57.0 Å² and 120 atoms; the film is strained by +2.6% and −0.4% in the plane and −1.1% along its normal", "values": {"valence_offset_eV": 1.36, "conduction_offset_eV": -1.04, "work_of_separation_J_per_m2": 1.51, "shortest_distance_across_A": 2.25, "interface_dipole_eV": -0.86, "alignment": "straddling (type I), with the lower conduction edge in Cu₂ZnGeSe₄ and the higher valence edge in Cu₂ZnGeSe₄"}, "standard_errors": {}, "definitions": {"valence_offset_eV": "The film's valence edge less the substrate's.", "conduction_offset_eV": "The film's conduction edge less the substrate's.", "work_of_separation_J_per_m2": "The energy to part the interface into two relaxed slabs, with the film still strained.", "shortest_distance_across_A": "The shortest distance between an atom of the substrate and one of the film.", "interface_dipole_eV": "How far joining raises the film's levels against the substrate's, from where a common vacuum level puts them."}, "search": ["the learned potential PET-MAD, with D3's dispersion, relaxed 128 placings of 4 pairs of endings, and has a work of separation of 1.51 J/m² for this one", "AgAlS₂ ends, before relaxing and in one cell of its face, in S, Al at 0.5 Å, S at 0.9 Å, Al at 1.2 Å", "Cu₂ZnGeSe₄ ends, before relaxing and in one cell of its face, in Cu, Se at 0.4 Å, Zn at 0.8 Å, Se at 1.2 Å"], "other_endings": ["in the same DFT with AgAlS₂ ending in Ag, S at 0.4 Å, AgS at 0.9 Å, Al at 1.5 Å and Cu₂ZnGeSe₄ ending in Se, Ge at 0.4 Å, Se at 0.9 Å, Cu at 1.2 Å, which ranks 0.35 J/m² behind: valence offset +1.25 eV, conduction offset −1.15 eV, dipole −0.33 eV and work of separation 1.17 J/m², with a bare ionisation energy of 7.07 eV for AgAlS₂, a bare ionisation energy of 5.49 eV for Cu₂ZnGeSe₄ and Cu–S nearest across (its joined cell's furthest atom, of Ag, moved 0.31 Å)", "in the same DFT with Cu₂ZnGeSe₄ ending in Se, Ge at 0.4 Å, Se at 0.9 Å, Cu at 1.2 Å, which ranks 0.44 J/m² behind: valence offset +1.09 eV, conduction offset −1.30 eV, dipole −1.01 eV and work of separation 1.08 J/m², with a bare ionisation energy of 5.49 eV for Cu₂ZnGeSe₄ and Cu–S nearest across (its joined cell's furthest atom, of S, moved 0.26 Å)"], "bonding": "shortest distance across 2.25 Å (Cu–S, the film's atom first); contacts within 1.17 times their covalent radii and 0.7 Å of both atoms' shortest: Cu–S 5.3 per nm² at 2.25–2.30 Å, Se–Al 3.5 per nm² at 2.39–2.43 Å, Zn–S 1.8 per nm² at 2.40 Å", "structure": {"cell_A": [[5.708, 0.0, 0.0], [-2.854, 9.985, 0.0], [0.0, 0.0, 57.6]], "symbols": "Ag S Ag S Al S Al S Ag S Ag S Al S Al S Ag S Ag S Al S Al S Ag S Ag S Al S Al S Ag S Ag S Al S Al S Ag S Ag S Al S Al S Ag S Ag S Al S Al S Se Ge Se Cu Se Zn Se Cu Se Ge Se Cu Se Zn Se Cu Se Ge Se Cu Se Zn Se Cu Se Ge Se Cu Se Zn Se Cu Se Ge Se Cu Se Zn Se Cu Se Ge Se Cu Se Zn Se Cu Se Ge Se Cu Se Zn Se Cu Se Ge Se Cu Se Zn Se Cu", "substrate_atoms": 56, "positions_from_the_learned_potential_A": [[3.0, 3.99, 7.28], [4.8, 2.63, 6.62], [3.39, 0.79, 7.59], [1.42, 8.48, 7.05], [0.47, 7.1, 8.34], [1.15, 4.98, 8.4], [-0.05, 3.0, 8.59], [1.4, 1.32, 9.15], [2.61, 9.2, 9.15], [-1.19, 7.44, 9.78], [2.96, 5.45, 10.2], [4.31, 3.33, 10.42], [2.82, 1.69, 10.86], [1.21, 9.81, 11.24], [0.0, 7.96, 11.63], [1.43, 6.27, 12.12], [-0.0, 4.16, 12.35], [1.68, 2.28, 12.72], [-0.0, 0.4, 13.09], [-1.43, 8.28, 13.32], [2.85, 6.61, 13.82], [4.03, 4.73, 14.19], [2.85, 2.84, 14.56], [4.28, 1.17, 15.05], [-0.0, 9.06, 15.29], [1.68, 7.17, 15.66], [-0.0, 5.29, 16.02], [1.43, 3.19, 16.26], [0.0, 1.52, 16.76], [-1.68, 9.62, 17.13], [2.85, 7.74, 17.49], [-1.43, 6.07, 17.99], [2.85, 3.97, 18.23], [4.53, 2.08, 18.59], [2.85, 0.2, 18.96], [1.43, 8.08, 19.2], [0.0, 6.41, 19.7], [1.18, 4.53, 20.06], [-0.0, 2.64, 20.43], [1.43, 0.98, 20.93], [2.84, 8.86, 21.16], [-1.16, 7.0, 21.55], [2.88, 5.11, 21.84], [4.26, 3.0, 22.12], [2.85, 1.32, 22.64], [1.21, 9.45, 23.02], [0.03, 7.58, 23.38], [1.46, 5.88, 23.83], [-0.02, 3.82, 24.03], [1.65, 1.95, 24.43], [0.01, 0.06, 24.95], [-1.38, 7.9, 25.15], [2.9, 6.2, 25.53], [4.1, 4.3, 25.97], [2.83, 2.36, 26.3], [4.06, 0.57, 26.77], [1.34, 7.38, 50.98], [0.38, 9.18, 49.99], [4.11, 1.27, 50.44], [3.14, 3.02, 49.26], [-1.35, 5.0, 49.57], [2.84, 6.85, 49.11], [-1.57, 9.0, 48.7], [5.43, 0.89, 48.46], [1.24, 2.74, 47.97], [-0.08, 4.73, 47.58], [1.32, 6.63, 47.13], [-0.09, 8.55, 46.85], [4.21, 0.44, 46.44], [2.76, 2.43, 46.05], [4.23, 4.38, 45.63], [2.79, 6.25, 45.29], [-1.53, 8.18, 44.96], [5.63, 0.11, 44.51], [1.31, 2.04, 44.07], [-0.06, 3.96, 43.75], [1.38, 5.84, 43.4], [-0.08, 7.8, 42.98], [1.38, 9.76, 42.58], [2.79, 1.65, 42.23], [4.17, 3.57, 41.9], [2.78, 5.49, 41.46], [-1.54, 7.42, 41.02], [2.79, 9.34, 40.69], [1.38, 1.23, 40.35], [-0.08, 3.19, 39.93], [1.38, 5.15, 39.52], [-0.07, 7.03, 39.18], [1.32, 8.95, 38.85], [2.78, 0.89, 38.41], [4.17, 2.81, 37.97], [2.79, 4.74, 37.64], [-1.47, 6.61, 37.29], [2.78, 8.57, 36.88], [1.38, 0.55, 36.47], [-0.07, 2.42, 36.13], [1.32, 4.35, 35.8], [-0.08, 6.27, 35.35], [1.31, 8.19, 34.91], [2.79, 0.13, 34.59], [4.24, 2.01, 34.24], [2.78, 3.97, 33.82], [-1.47, 5.93, 33.42], [2.79, 7.8, 33.07], [-1.53, 9.73, 32.74], [-0.08, 1.67, 32.3], [1.33, 3.59, 31.87], [-0.05, 5.5, 31.54], [1.38, 7.4, 31.18], [-0.07, 9.4, 30.78], [4.24, 1.35, 30.36], [2.75, 3.19, 29.98], [4.17, 5.12, 29.7], [2.86, 7.1, 29.32], [-1.5, 9.01, 28.8], [-0.14, 0.86, 28.4], [1.32, 2.77, 28.09], [-0.07, 4.72, 27.75], [1.4, 6.76, 27.36], [-0.07, 8.7, 26.86]], "relaxed_positions_A": [[3.0, 3.99, 7.28], [4.8, 2.63, 6.62], [3.39, 0.79, 7.59], [1.42, 8.48, 7.05], [0.47, 7.1, 8.34], [1.15, 4.98, 8.4], [-0.05, 3.0, 8.59], [1.4, 1.32, 9.15], [2.61, 9.2, 9.15], [-1.19, 7.44, 9.78], [2.96, 5.45, 10.2], [4.31, 3.33, 10.42], [2.82, 1.69, 10.86], [1.21, 9.81, 11.24], [0.0, 7.96, 11.63], [1.43, 6.27, 12.12], [0.0, 4.16, 12.35], [1.68, 2.28, 12.72], [0.0, 0.4, 13.09], [-1.43, 8.28, 13.32], [2.85, 6.61, 13.82], [4.03, 4.73, 14.19], [2.85, 2.84, 14.56], [4.28, 1.17, 15.05], [0.0, 9.06, 15.29], [1.68, 7.17, 15.66], [0.0, 5.29, 16.02], [1.43, 3.19, 16.26], [0.0, 1.52, 16.76], [-1.68, 9.62, 17.13], [2.85, 7.74, 17.49], [-1.43, 6.07, 17.99], [2.85, 3.97, 18.23], [4.53, 2.08, 18.59], [2.85, 0.2, 18.96], [1.43, 8.08, 19.2], [0.0, 6.41, 19.7], [1.18, 4.53, 20.06], [0.0, 2.64, 20.43], [1.43, 0.98, 20.93], [2.84, 8.86, 21.17], [-1.15, 7.0, 21.55], [2.88, 5.11, 21.85], [4.26, 3.0, 22.12], [2.85, 1.32, 22.64], [1.2, 9.44, 23.02], [0.03, 7.57, 23.39], [1.47, 5.88, 23.83], [-0.03, 3.82, 24.04], [1.65, 1.95, 24.43], [0.02, 0.07, 24.96], [-1.39, 7.9, 25.14], [2.89, 6.19, 25.54], [4.09, 4.3, 25.98], [2.84, 2.35, 26.32], [4.06, 0.55, 26.77], [1.33, 7.41, 50.99], [0.38, 9.21, 50.0], [4.11, 1.29, 50.44], [3.14, 3.04, 49.26], [-1.35, 5.02, 49.57], [2.83, 6.87, 49.12], [-1.57, 9.02, 48.7], [5.43, 0.92, 48.47], [1.23, 2.76, 47.97], [-0.09, 4.75, 47.59], [1.32, 6.65, 47.13], [-0.09, 8.57, 46.86], [4.2, 0.47, 46.45], [2.76, 2.45, 46.05], [4.23, 4.4, 45.63], [2.78, 6.28, 45.29], [-1.54, 8.2, 44.96], [5.62, 0.14, 44.52], [1.31, 2.06, 44.08], [-0.07, 3.99, 43.75], [1.38, 5.86, 43.41], [-0.08, 7.82, 42.99], [1.38, 9.78, 42.58], [2.78, 1.67, 42.24], [4.17, 3.6, 41.91], [2.77, 5.52, 41.47], [-1.55, 7.44, 41.02], [2.79, 9.37, 40.7], [1.38, 1.26, 40.35], [-0.08, 3.22, 39.93], [1.38, 5.18, 39.53], [-0.07, 7.05, 39.19], [1.31, 8.98, 38.85], [2.77, 0.91, 38.41], [4.16, 2.84, 37.97], [2.79, 4.76, 37.64], [-1.47, 6.64, 37.3], [2.77, 8.6, 36.88], [1.38, 0.57, 36.47], [-0.07, 2.45, 36.13], [1.31, 4.37, 35.8], [-0.08, 6.29, 35.36], [1.31, 8.22, 34.92], [2.79, 0.16, 34.59], [4.23, 2.03, 34.25], [2.77, 3.99, 33.83], [-1.48, 5.95, 33.42], [2.78, 7.83, 33.08], [-1.54, 9.75, 32.75], [-0.09, 1.69, 32.3], [1.33, 3.6, 31.87], [-0.06, 5.51, 31.55], [1.37, 7.4, 31.19], [-0.06, 9.41, 30.79], [4.25, 1.35, 30.35], [2.76, 3.18, 29.98], [4.17, 5.11, 29.72], [2.87, 7.09, 29.34], [-1.5, 9.0, 28.81], [-0.13, 0.86, 28.4], [1.31, 2.78, 28.1], [-0.07, 4.72, 27.77], [1.41, 6.76, 27.38], [-0.11, 8.7, 26.87]], "largest_force_eV_per_A": 0.018}, "run_times": ["structure search with the learned potential PET-MAD and D3 (120 atoms): 533 s on 16 vCPUs (Intel Xeon).", "r²SCAN+rVV10 potentials and edges of a bulk crystal in our DFT code, 2 runs (8 atoms): 5 to 9 s each on 16 vCPUs (AMD EPYC, Intel Xeon).", "HSE06 band edges of a bulk crystal in our DFT code, 2 runs (8 atoms): 9 to 12 s each on 16 vCPUs (AMD EPYC).", "r²SCAN+rVV10 relaxation of a slab in our DFT code, 7 runs (56 to 120 atoms): 33 to 474 s each on 16 vCPUs (AMD EPYC, Intel Xeon).", "r²SCAN+rVV10 single point of a slab in our DFT code, 7 runs (56 to 120 atoms): 28 to 301 s each on 16 vCPUs (Intel Xeon)."]}